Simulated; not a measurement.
{"formula": "Y2At3", "space_group": "C2/m", "property": "orbital make-up of the electronic states", "method": {"name": "r²SCAN+rVV10, with Löwdin's projections of the states", "program": "our DFT code", "known_error": "In our tests on 61 crystals, our DFT code and VASP agreed within 0.05 eV on a centre and 1 point on a share nine times in ten, but another choice of orbitals often changes a share by 10 to 60% of itself, and typically moves a centre by 0.1 eV, or by 0.3 for an early metal's d and 0.7 for a metal's p."}, "notes": ["Our DFT code projects the states on free atoms' orbitals, made orthogonal by Löwdin's method, and our own script averages over energy, so counts and shares are approximate.", "A shell's centre is the mean energy of the middle 80% of its filled states, over all its element's atoms, and its marks are the means around their 10% and 90% points. Its count includes its share of the bonds, so a formally empty shell has one too.", "Energies are from the valence-band top, and states are counted down to −17 eV. A shell may have gaps between its marks, so its centre is a mean and needn't be a level. Weight in a distant band can pull a mark far out, and the centre too.", "The shares of the highest filled and the lowest empty state are means over any states that are degenerate with them. Those within 0.3 eV can differ, since a flatter band nearby can outweigh that state.", "The rest of the states lies in shells that aren't named, such as most elements' outer s, or in no orbital, as between the atoms. Most metals' empty p shells aren't projected on, so their neighbours' counts and shares take in part of that weight.", "The d shell of Y is wide enough to take in part of the neighbours' states, so its weight in the filled states can be too high.", "These states are calculated without spin–orbit coupling, which would split At 6p.", "The remaining notes are on the crystal's structure and ground state.", "Nearly all the compounds of At from which the hull is built are copies of like elements' compounds, so a missing competing phase is likelier than usual.", "Spin–orbit coupling, left out unless a result names it, is strong in At. In our r²SCAN tests it raised four astatides' formation energies by 0.2 eV per At atom, lowered KAtF₄'s by as much, and narrowed the astatides' gaps by up to 0.9 eV."], "caution": "The crystal's structure or ground state is in some doubt; see the notes after the results.", "values": {"filled_shells": {"Y 4d": {"electrons_per_atom": 1.9, "centre_eV": -1.87, "lower_mark_eV": -6.9, "upper_mark_eV": -0.1}, "At 6p": {"electrons_per_atom": 5.2, "centre_eV": -3.59, "lower_mark_eV": -4.9, "upper_mark_eV": -2.4}}, "shares_within_0.3_eV_of_the_valence_band_top_percent": {"Y 4d": 77, "At 6p": 8, "the rest": 15}, "shares_within_0.3_eV_of_the_conduction_band_bottom_percent": {"Y 4d": 82, "At 6p": 11, "the rest": 7}, "shares_of_the_highest_filled_state_percent": {"Y 4d": 87, "At 6p": 7, "the rest": 6}, "shares_of_the_lowest_empty_state_percent": {"Y 4d": 83, "At 6p": 10, "the rest": 7}}, "structure": {"cell": {"a": 19.246, "b": 4.13, "c": 11.072, "beta": 110.47}, "sites": [["Y", "4i", 0.0779, 0, 0.4661], ["Y", "4i", 0.4235, 0, 0.2574], ["At", "4i", 0.1448, 0, 0.9647], ["At", "4i", 0.2934, 0, 0.3653], ["At", "4i", 0.418, 0, 0.758]], "relaxed_in": "r²SCAN+rVV10", "starting_structure": "a guess, made by putting other elements into another crystal's structure, with its cell estimated from like compounds, by learned potentials and a fit to DFT's volumes"}, "ground_state": {"method": "r²SCAN+rVV10", "program": "our DFT code", "energy_above_hull_meV_per_atom": 18, "magnetic_order": "none"}, "notes_on_the_results": {"notes": ["The remaining notes are on the crystal's structure and ground state.", "The crystal's relaxation moved far from the starting structure.", "At its size, the gap in r²SCAN+rVV10 is typically 20 to 40% too narrow, by our tests, and can be under half the real one."]}, "run_times": {"this_property": ["Our DFT code, r²SCAN+rVV10 single point with density of states (10 atoms, 147 k-points, 1,176-point k-mesh for the density of states): 51 s on 16 vCPUs (AMD EPYC)."]}}